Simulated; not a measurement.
{"series": "Pairs of B on a site of Si with a defect on a site of Hf in zircon-type HfSiO4, at the charge -3", "what_changes": "the partner", "about": "These values are gathered from the members' own records, and the series may have further members that aren't given here. A pair of members is compared in the methods that have both. The methods disagree on it if two put it in opposite orders, each by more than any stated margin, and it's otherwise too close to tell if one is within that margin. Signs are counted likewise. A percentage is null where the mean size is within the margin. Agreement between methods doesn't show that they're right.", "quantities": [{"quantity": "the relaxation volume with the Fermi level tied to the valence band's edge, in Å³", "methods_and_checks": ["Plane-wave PAW DFT, from supercells' stresses, with each method on its own lattice. Against measurements, and as a share of their mean size, HSE06 missed the volumes of 12 dopants in Si, Ge, GaAs and diamond by 20% on average, the pressure shifts of 16 levels in Si, Ge, GaAs and InP by 19%, and the traceless dipoles of 6 defects in Si and diamond by 26%, with every clear sign right. Most of those levels' shifts are largely the band's own. No other host was checked, and so no oxide or nitride."], "members": [{"member": "Si on a site of Hf", "note": "In the search this pair lay above its separated parts at every Fermi level, so it isn't bound, and would last only while they can't move.", "HSE06": 6.2, "DD-r²SCAN": 5.9, "r²SCAN": 6.1}, {"member": "Ti on a site of Hf", "note": "In the search this pair lay above its separated parts at every Fermi level, so it isn't bound, and would last only while they can't move.", "HSE06": 1.9, "DD-r²SCAN": 1.8, "r²SCAN": 1.4}], "agreement": {"margin": 0.7, "all methods": {"on_each_member's_sign": {"agree": 2, "disagree": 0}, "on_each_pair's_order": {"agree": 1, "disagree": 0}}, "DD-r²SCAN against HSE06": {"on_each_member's_sign": {"agree": 2, "disagree": 0}, "on_each_pair's_order": {"agree": 1, "disagree": 0}, "mean_difference": -0.2, "mean_absolute_difference_as_percent_of_the_mean_size": 4.9, "mean_absolute_difference_in_changes_between_members_as_percent_of_their_mean_size": 4.7}, "r²SCAN against HSE06": {"on_each_member's_sign": {"agree": 2, "disagree": 0}, "on_each_pair's_order": {"agree": 1, "disagree": 0}, "mean_difference": -0.3, "mean_absolute_difference_as_percent_of_the_mean_size": 7.4, "mean_absolute_difference_in_changes_between_members_as_percent_of_their_mean_size": 9.3}}}]}